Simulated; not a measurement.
{"material": "Cmcm Hf₃AlN(001) on Fddd SrN₆(001)", "family": "metals on semiconductors and insulators", "design": {"substrate": "SrN6", "film": "Hf3AlN", "fit": 1}, "method": "One abrupt interface between two stoichiometric slabs in vacuum, at 0 K, with the film strained to the substrate. Indices are on the axes of each space group's standard setting. Each crystal was relaxed beforehand in r²SCAN+rVV10 in VASP. The learned potential PET-MAD ranked its faces and endings, and with D3 chose the arrangement, and but for magnetic metals and some other magnets set the film's thinning and inner displacements and each slab's far face, which DFT holds as they are. r²SCAN+rVV10 in our DFT code (PAW, 480 eV, dipole correction) relaxed up to 6 Å on each side of the interface, and the same atoms of each slab alone, for up to three pairs of endings. The values are those of the pair with the highest work of separation less the cost of its two cuts, which is the potential's less what the bare slabs gain in DFT. Band edges are those of the unstrained bulk crystals in HSE06, plus any spin–orbit shift from r²SCAN in VASP, lined up by the atoms' potentials in each slab's middle, and followed to the interface along any field there.", "check_against_measurements": {"summary": "The barriers were compared with published measurements on 249 pairs, whatever face was measured and with a pair's two barriers related by its measured gap, and were 0.45 eV off for electrons and 0.53 for holes (root mean square), with the largest misses on wide gaps. Their differences between two substrates under one metal beat predicting none, though for electrons only narrowly without the gaps of over 5 eV, but those between two metals on one substrate didn't: they were 0.44 eV off against 0.38, though 70% of those measured at 0.2 eV or more had the right sign. The works were compared with those of 62 pairs, mostly from liquid drops on ceramics or glass and then raised by 28% (the median by which the solid metals' calculated surface energies exceed their liquids' measured surface tensions), and were 0.76 J/m² too high on average, most of all on nitrides, SiC and diamond, and their differences were worse than predicting none (1.04 against 0.54 J/m²). The dipole is unchecked. Where two metals' barriers were calculated to differ by 0.65 eV or more, the measured difference was typically a third of that, so a ranking of metals is the calculation's, and may not hold in real contacts. The 25 electron barriers that were calculated at 0.6 eV or less, with 1.5 eV or more for holes, were 0.5 eV too low on average. About a fifth of the library was added after this comparison: most of its magnets, ordered alloys and semimetals, every crystal of over 24 atoms, and those with Pr, Nd or a noble gas. Eleven electron barriers with those metals, seven of them Cr's, were then 0.77 eV off, or 0.43 without Cr on BN, which was 2.2 eV too low. Three more were stopped unfinished.", "properties": {"electron barrier": {"bar": "missed, with an error in a change of substrate of 0.63 eV, against a bar of 0.40 and 1.31 for predicting no change", "least_change_taken_as_resolved": "0.65 eV"}, "hole barrier": {"bar": "missed, with an error in a change of substrate of 0.80 eV, against a bar of 0.40 and 1.71 for predicting no change", "least_change_taken_as_resolved": "0.8 eV"}}, "failed": {"a barrier's change between two metals on one substrate": "an error of 0.44 eV, against a bar of 0.40 and 0.38 for predicting no change", "work of separation": "an error in a change of 1.04 J/m², against a bar of 0.45 and 0.54 for predicting no change"}}, "known_limit": "Against measurements of liquid metals on crystals with a gap, this method's works of separation did worse than predicting no change. They are those of ideal, clean faces, and can be many times the measured ones, above all on diamond, SiC and nitrides. Our DFT code often warns that a k-mesh, which is shifted off Γ, lacks the crystal's symmetry. For 107 bulk crystals with that warning, the HSE06 gaps were within 0.1 eV of VASP's. Its effect on the slabs is untested.", "warnings": ["Nothing tests how far the two crystals would react in time, or whether this interface could be grown. Other faces, endings or oxygen contents can give very different values."], "caution": "Some of these results are doubtful; see the notes after them.", "substrate": {"formula": "SrN6", "space_group": "Fddd", "lattice_lengths_A": [6.105, 11.567, 11.611], "face": "(001)", "cells_in_the_ending": 1, "outer_planes_before_relaxing": "N₃, Sr at 1.5 Å, N₆ at 2.9 Å (the cut goes through a plane of N₆, and leaves it partly filled, with N₃)", "on_the_relaxed_bare_face": "each element's outermost atom lies at a depth of 0.0 Å for N and 1.6 Å for Sr", "hse06_gap_eV": 4.91, "r2scan_rvv10_gap_without_spin_orbit_coupling_eV": 4.04, "spin_orbit_coupling_included": true, "bare_ionisation_energy_eV": 8.05, "bare_electron_affinity_eV": 3.14}, "film": {"formula": "Hf3AlN", "space_group": "Cmcm", "lattice_lengths_A": [3.295, 11.325, 8.834], "face": "(001)", "cells_in_the_ending": 1, "outer_planes_before_relaxing": "Hf, N at 0.4 Å, Hf at 0.7 Å, HfAl at 2.6 Å", "on_the_relaxed_bare_face": "each element's outermost atom lies at a depth of 0.0 Å for Hf, 0.2 Å for N and 2.5 Å for Al", "note": "The lattice lengths are the unstrained crystal's, and the bare levels the strained film's.", "bare_work_function_eV": 3.65}, "fit": "6 cells of Hf₃AlN(001) on 3 of SrN₆(001), with [100] along [110], in 105.9 Å² and 237 atoms; the film is strained by −0.5% and −4.9% in the plane and +2.1% along its normal", "values": {"electron_barrier_eV": 1.77, "hole_barrier_eV": 3.14, "work_of_separation_J_per_m2": 2.62, "shortest_distance_across_A": 2.03, "interface_dipole_eV": -1.26}, "standard_errors": {}, "definitions": {"electron_barrier_eV": "The substrate's conduction edge less the Fermi level.", "hole_barrier_eV": "The Fermi level less the substrate's valence edge.", "work_of_separation_J_per_m2": "The energy to part the interface into two relaxed slabs, with the film still strained.", "shortest_distance_across_A": "The shortest distance between an atom of the substrate and one of the film.", "interface_dipole_eV": "How far joining raises the film's levels against the substrate's, from where a common vacuum level puts them."}, "search": ["the learned potential PET-MAD, with D3's dispersion, relaxed 32 placings of 4 pairs of endings, and has a work of separation of 2.61 J/m² for this one", "SrN₆ ends, before relaxing and in one cell of its face, in N₃, Sr at 1.5 Å, N₆ at 2.9 Å (the cut goes through a plane of N₆, and leaves it partly filled, with N₃)", "Hf₃AlN ends, before relaxing and in one cell of its face, in Hf, N at 0.4 Å, Hf at 0.7 Å, HfAl at 2.6 Å"], "other_endings": ["in the same DFT with SrN₆ ending in another arrangement of the same planes, which ranks 0.26 J/m² behind: electron barrier 1.78 eV, hole barrier 3.13 eV, dipole −0.43 eV and work of separation 2.24 J/m², with a bare ionisation energy of 7.21 eV for SrN₆ and Hf–N nearest across (its joined cell's furthest atom, of N, moved 2.56 Å; less sure, for states deep in a bare slab's gap, a rearranged joined cell, a rearranged bare slab, the start of a reaction or of mixing and an unsettled relaxation)", "in the same DFT with Hf₃AlN ending in HfAl, Hf at 1.8 Å, N at 2.2 Å, Hf at 2.6 Å, which ranks 1.38 J/m² behind: electron barrier 1.57 eV, hole barrier 3.34 eV, dipole −0.66 eV and work of separation 1.24 J/m², with a bare work function of 4.05 eV for Hf₃AlN and Al–N nearest across (its joined cell's furthest atom, of N, moved 2.45 Å; less sure, for a rearranged joined cell)"], "bonding": "shortest distance across 2.03 Å (Hf–N, the film's atom first); contacts within 1.17 times their covalent radii and 0.7 Å of both atoms' shortest: Hf–N 13.2 per nm² at 2.03–2.30 Å", "structure": {"cell_A": [[3.052, 5.784, 0.0], [-15.262, 5.784, 0.0], [0.0, 0.0, 48.0]], "symbols": "N N N Sr N N N N N N Sr N N N N N N Sr N N N N N N Sr N N N N N N Sr N N N N N N Sr N N N N N N Sr N N N N N N Sr N N N N N N Sr N N N N N N Sr N N N N N N Sr N N N N N N Sr N N N N N N Sr N N N N N N Sr N N N N N N Sr N N N N N N Sr N N N N N N Sr N N N N N N Sr N N N N N N Sr N N N N N N Sr N N N N N N Sr N N N Hf Al Hf N Hf Hf Al Hf N Hf Hf Al Hf N Hf Hf Al Hf N Hf Hf Al Hf N Hf Hf Al Hf N Hf Hf Al Hf N Hf Hf Al Hf N Hf Hf Al Hf N Hf Hf Al Hf N Hf Hf Al Hf N Hf Hf Al Hf N Hf Hf Al Hf N Hf Hf Al Hf N Hf Hf Al Hf N Hf Hf Al Hf N Hf Hf Al Hf N Hf Hf Al Hf N Hf", "substrate_atoms": 147, "positions_from_the_learned_potential_A": [[-6.11, 5.76, 6.97], [-13.38, 5.6, 6.96], [-4.96, 5.92, 6.97], [-3.06, 5.79, 8.58], [-7.0, 6.54, 10.0], [-11.32, 5.03, 10.01], [-6.11, 5.79, 10.02], [-7.63, 2.9, 9.89], [-9.76, 7.97, 9.91], [-8.56, 3.61, 9.91], [-7.63, 8.68, 11.46], [-9.79, 9.45, 12.88], [-5.47, 7.9, 12.88], [-4.58, 8.68, 12.9], [-3.05, 5.78, 12.9], [-10.05, 5.01, 12.92], [-8.27, 6.56, 12.92], [-6.1, 5.78, 14.35], [-3.94, 6.56, 15.78], [-11.32, 10.8, 15.78], [-3.05, 5.78, 15.8], [-7.63, 8.68, 15.8], [-6.74, 7.9, 15.82], [-8.52, 9.45, 15.82], [-4.58, 8.68, 17.25], [-6.74, 9.45, 18.69], [-8.52, 7.9, 18.69], [-7.63, 8.68, 18.7], [-6.1, 5.78, 18.71], [-13.1, 5.01, 18.72], [-5.22, 6.56, 18.72], [-3.05, 5.78, 20.16], [-6.99, 6.56, 21.59], [-11.32, 5.01, 21.59], [-6.1, 5.78, 21.61], [-4.58, 8.68, 21.61], [-9.8, 7.9, 21.63], [-8.52, 3.66, 21.63], [-7.62, 8.69, 22.98], [-9.8, 9.48, 24.47], [-5.56, 7.93, 24.67], [-4.66, 8.67, 24.55], [-2.93, 5.94, 24.62], [-10.06, 5.24, 24.23], [-8.23, 6.62, 24.7], [-6.12, 5.64, 25.79], [-6.81, 4.99, 28.32], [-12.16, 10.03, 27.3], [-7.4, 9.69, 26.46], [-12.22, 5.76, 6.97], [-1.17, 5.6, 6.96], [-11.06, 5.92, 6.97], [-9.16, 5.79, 8.58], [-13.1, 6.54, 10.0], [0.89, 5.03, 10.01], [-12.21, 5.79, 10.02], [-10.69, 8.68, 9.89], [-0.6, 2.19, 9.91], [-11.61, 9.4, 9.91], [1.52, 2.89, 11.46], [-0.64, 3.66, 12.88], [-11.57, 7.9, 12.88], [-10.68, 8.68, 12.9], [-9.16, 5.78, 12.9], [2.16, 5.01, 12.92], [-14.37, 6.56, 12.92], [-12.21, 5.78, 14.35], [-10.05, 6.56, 15.78], [-2.16, 5.01, 15.78], [-9.16, 5.78, 15.8], [1.53, 2.89, 15.8], [-12.85, 7.9, 15.82], [0.64, 3.66, 15.82], [-10.68, 8.68, 17.25], [-12.85, 9.45, 18.69], [0.64, 2.12, 18.69], [1.53, 2.89, 18.7], [-12.21, 5.78, 18.71], [-0.89, 5.01, 18.72], [-11.32, 6.56, 18.72], [-9.16, 5.78, 20.16], [-13.1, 6.56, 21.59], [0.89, 5.01, 21.59], [-12.21, 5.78, 21.61], [-10.68, 8.68, 21.61], [-0.64, 2.12, 21.63], [-11.57, 9.45, 21.63], [-13.72, 8.71, 22.97], [-0.52, 3.76, 24.61], [-11.61, 8.01, 24.62], [-10.7, 8.75, 24.55], [-9.14, 5.92, 24.46], [2.21, 5.24, 24.21], [-14.33, 6.67, 24.73], [-12.16, 5.78, 25.75], [-12.43, 5.89, 28.32], [-3.9, 3.38, 27.25], [-13.07, 9.69, 26.65], [-0.01, 5.76, 6.97], [-7.27, 5.6, 6.96], [1.15, 5.92, 6.97], [-0.01, 0.01, 8.58], [-0.9, 6.54, 10.0], [-5.21, 5.03, 10.01], [-0.0, 5.79, 10.02], [-1.53, 2.9, 9.89], [-3.66, 7.97, 9.91], [-2.45, 3.61, 9.91], [-4.58, 2.89, 11.46], [-6.74, 3.66, 12.88], [-2.41, 2.12, 12.88], [-1.53, 2.89, 12.9], [3.05, 5.78, 12.9], [-3.94, 5.01, 12.92], [-2.16, 6.56, 12.92], [-0.0, 5.78, 14.35], [-0.89, 0.77, 15.78], [-8.27, 5.01, 15.78], [3.05, 5.78, 15.8], [-4.58, 2.89, 15.8], [-3.69, 2.12, 15.82], [-5.47, 3.66, 15.82], [-1.53, 2.89, 17.25], [-3.69, 3.66, 18.69], [-5.47, 2.12, 18.69], [-4.58, 2.89, 18.7], [-0.0, 5.78, 18.71], [-6.99, 5.01, 18.72], [0.89, 6.56, 18.72], [3.05, 5.78, 20.16], [-0.89, 6.56, 21.59], [-5.22, 5.01, 21.59], [-0.0, 5.78, 21.61], [-1.53, 2.89, 21.61], [-3.69, 7.9, 21.63], [-2.41, 3.66, 21.63], [-4.55, 2.91, 23.01], [-6.83, 3.64, 24.41], [-2.35, 2.29, 24.62], [-1.44, 3.03, 24.64], [0.06, 0.16, 24.45], [-3.87, 5.26, 24.46], [-1.99, 6.62, 24.78], [0.28, 5.86, 25.85], [0.25, 6.68, 28.37], [-9.62, 3.84, 27.22], [-4.56, 3.57, 26.35], [-8.72, 5.84, 40.72], [-7.42, 3.34, 41.04], [-5.6, 4.28, 38.97], [-3.57, 5.08, 38.57], [-8.66, 3.96, 38.25], [-5.49, 2.38, 36.36], [-6.76, 4.84, 36.35], [-8.67, 3.97, 34.45], [-3.58, 5.08, 34.11], [-5.6, 4.28, 33.8], [-8.8, 5.85, 31.89], [-7.44, 3.47, 31.81], [-5.54, 4.27, 29.79], [-3.53, 5.09, 29.56], [-8.54, 4.0, 29.12], [-14.32, 6.8, 40.72], [-9.96, 10.09, 41.04], [-11.2, 5.24, 38.97], [-9.17, 6.04, 38.57], [-11.2, 10.7, 38.25], [-8.03, 9.13, 36.36], [-12.36, 5.8, 36.35], [-11.22, 10.71, 34.45], [-9.18, 6.05, 34.11], [-11.2, 5.24, 33.79], [-14.39, 6.81, 31.91], [-9.99, 10.22, 31.81], [-11.15, 5.21, 29.81], [-9.14, 6.06, 29.62], [-11.11, 10.71, 29.12], [-4.65, 1.99, 40.72], [-0.29, 5.27, 41.04], [1.52, 6.21, 38.97], [0.5, 1.22, 38.57], [-1.54, 5.88, 38.25], [1.63, 4.31, 36.36], [0.36, 6.76, 36.35], [-1.55, 5.89, 34.45], [0.49, 1.23, 34.11], [1.52, 6.2, 33.79], [-4.71, 2.03, 31.89], [-0.34, 5.39, 31.85], [1.57, 6.16, 29.87], [0.53, 1.22, 29.63], [-1.48, 5.88, 29.26], [-7.2, 8.73, 40.72], [-5.89, 6.23, 41.04], [-4.08, 7.17, 38.97], [-5.1, 2.19, 38.57], [-7.13, 6.85, 38.25], [-3.96, 5.27, 36.36], [-5.23, 7.73, 36.35], [-7.15, 6.86, 34.45], [-5.11, 2.19, 34.11], [-4.09, 7.18, 33.71], [-7.17, 8.74, 31.88], [-5.99, 6.2, 31.82], [-4.02, 7.14, 30.07], [-5.08, 2.15, 29.65], [-7.12, 6.83, 29.28], [-12.79, 9.7, 40.72], [-11.49, 7.19, 41.04], [-9.67, 8.13, 38.97], [-7.64, 8.94, 38.57], [-12.73, 7.81, 38.25], [-9.56, 6.24, 36.36], [-10.83, 8.69, 36.35], [-12.74, 7.82, 34.45], [-7.65, 8.94, 34.11], [-9.69, 8.15, 33.7], [-12.77, 9.69, 31.89], [-11.61, 7.17, 31.81], [-9.62, 8.12, 30.09], [-7.63, 8.91, 29.64], [-12.74, 7.78, 29.22], [-3.13, 4.88, 40.72], [-1.82, 2.37, 41.04], [-0.01, 3.31, 38.97], [2.03, 4.12, 38.57], [-3.06, 2.99, 38.25], [0.11, 1.42, 36.36], [-1.16, 3.87, 36.35], [-3.08, 3.0, 34.45], [2.02, 4.12, 34.11], [-0.02, 3.32, 33.72], [-3.14, 4.85, 31.88], [-1.94, 2.35, 31.83], [0.03, 3.28, 30.11], [2.01, 4.08, 29.71], [-3.04, 2.9, 29.16]], "relaxed_positions_A": [[-6.11, 5.76, 6.97], [-13.38, 5.6, 6.96], [-4.96, 5.92, 6.97], [-3.06, 5.79, 8.58], [-7.0, 6.54, 10.0], [-11.32, 5.03, 10.01], [-6.11, 5.79, 10.02], [-7.63, 2.9, 9.89], [-9.76, 7.97, 9.91], [-8.56, 3.61, 9.91], [-7.63, 8.68, 11.46], [-9.79, 9.45, 12.88], [-5.47, 7.9, 12.88], [-4.58, 8.68, 12.9], [-3.05, 5.78, 12.9], [-10.05, 5.01, 12.92], [-8.27, 6.56, 12.92], [-6.1, 5.78, 14.35], [-3.94, 6.56, 15.78], [-11.32, 10.8, 15.78], [-3.05, 5.78, 15.8], [-7.63, 8.68, 15.8], [-6.74, 7.9, 15.82], [-8.52, 9.45, 15.82], [-4.58, 8.68, 17.25], [-6.74, 9.45, 18.69], [-8.52, 7.9, 18.69], [-7.63, 8.68, 18.7], [-6.1, 5.78, 18.71], [-13.1, 5.01, 18.72], [-5.22, 6.56, 18.72], [-3.05, 5.78, 20.16], [-6.99, 6.56, 21.59], [-11.32, 5.01, 21.59], [-6.1, 5.78, 21.61], [-4.58, 8.68, 21.61], [-9.8, 7.9, 21.63], [-8.52, 3.66, 21.63], [-7.6, 8.71, 23.07], [-9.83, 9.59, 24.31], [-5.42, 7.97, 24.56], [-4.59, 8.8, 24.46], [-2.83, 5.83, 24.53], [-9.96, 5.27, 24.15], [-8.17, 6.67, 24.71], [-5.99, 5.76, 25.84], [-7.06, 5.22, 28.08], [-12.35, 9.88, 27.31], [-7.52, 9.36, 26.17], [-12.22, 5.76, 6.97], [-1.17, 5.6, 6.96], [-11.06, 5.92, 6.97], [-9.16, 5.79, 8.58], [-13.1, 6.54, 10.0], [0.89, 5.03, 10.01], [-12.21, 5.79, 10.02], [-10.69, 8.68, 9.89], [-0.6, 2.19, 9.91], [-11.61, 9.4, 9.91], [1.52, 2.89, 11.46], [-0.64, 3.66, 12.88], [-11.57, 7.9, 12.88], [-10.68, 8.68, 12.9], [-9.16, 5.78, 12.9], [2.16, 5.01, 12.92], [-14.37, 6.56, 12.92], [-12.21, 5.78, 14.35], [-10.05, 6.56, 15.78], [-2.16, 5.01, 15.78], [-9.16, 5.78, 15.8], [1.53, 2.89, 15.8], [-12.85, 7.9, 15.82], [0.64, 3.66, 15.82], [-10.68, 8.68, 17.25], [-12.85, 9.45, 18.69], [0.64, 2.12, 18.69], [1.53, 2.89, 18.7], [-12.21, 5.78, 18.71], [-0.89, 5.01, 18.72], [-11.32, 6.56, 18.72], [-9.16, 5.78, 20.16], [-13.1, 6.56, 21.59], [0.89, 5.01, 21.59], [-12.21, 5.78, 21.61], [-10.68, 8.68, 21.61], [-0.64, 2.12, 21.63], [-11.57, 9.45, 21.63], [-13.72, 8.7, 23.04], [-0.55, 3.64, 24.54], [-11.51, 7.97, 24.48], [-10.67, 8.78, 24.42], [-9.06, 5.96, 24.42], [2.32, 5.08, 24.25], [-14.29, 6.64, 24.55], [-12.13, 5.82, 25.71], [-12.67, 6.12, 28.1], [-4.14, 3.38, 26.97], [-13.22, 9.15, 26.78], [-0.01, 5.76, 6.97], [-7.27, 5.6, 6.96], [1.15, 5.92, 6.97], [-0.01, 0.01, 8.58], [-0.9, 6.54, 10.0], [-5.21, 5.03, 10.01], [-0.0, 5.79, 10.02], [-1.53, 2.9, 9.89], [-3.66, 7.97, 9.91], [-2.45, 3.61, 9.91], [-4.58, 2.89, 11.46], [-6.74, 3.66, 12.88], [-2.41, 2.12, 12.88], [-1.53, 2.89, 12.9], [3.05, 5.78, 12.9], [-3.94, 5.01, 12.92], [-2.16, 6.56, 12.92], [0.0, 5.78, 14.35], [-0.89, 0.77, 15.78], [-8.27, 5.01, 15.78], [3.05, 5.78, 15.8], [-4.58, 2.89, 15.8], [-3.69, 2.12, 15.82], [-5.47, 3.66, 15.82], [-1.53, 2.89, 17.25], [-3.69, 3.66, 18.69], [-5.47, 2.12, 18.69], [-4.58, 2.89, 18.7], [0.0, 5.78, 18.71], [-6.99, 5.01, 18.72], [0.89, 6.56, 18.72], [3.05, 5.78, 20.16], [-0.89, 6.56, 21.59], [-5.22, 5.01, 21.59], [0.0, 5.78, 21.61], [-1.53, 2.89, 21.61], [-3.69, 7.9, 21.63], [-2.41, 3.66, 21.63], [-4.5, 2.89, 23.16], [-6.82, 3.84, 24.31], [-2.26, 2.04, 24.61], [-1.4, 2.84, 24.59], [0.12, 0.07, 24.39], [-3.82, 5.23, 24.34], [-1.85, 6.45, 24.72], [0.45, 5.52, 26.05], [0.04, 6.9, 28.18], [-9.89, 3.8, 27.05], [-4.63, 3.23, 25.96], [-8.96, 6.1, 40.49], [-7.65, 3.59, 40.81], [-5.84, 4.53, 38.74], [-3.81, 5.34, 38.34], [-8.9, 4.21, 38.02], [-5.73, 2.64, 36.13], [-7.0, 5.09, 36.12], [-8.91, 4.22, 34.22], [-3.82, 5.34, 33.88], [-5.84, 4.53, 33.53], [-9.01, 6.1, 31.65], [-7.71, 3.7, 31.59], [-5.82, 4.51, 29.59], [-3.78, 5.34, 29.31], [-8.8, 4.25, 28.88], [-14.56, 7.06, 40.49], [-10.2, 10.34, 40.81], [-11.43, 5.5, 38.74], [-9.4, 6.3, 38.34], [-11.44, 10.96, 38.02], [-8.27, 9.38, 36.13], [-12.59, 6.06, 36.12], [-11.45, 10.97, 34.22], [-9.41, 6.3, 33.88], [-11.43, 5.49, 33.54], [-14.61, 7.05, 31.66], [-10.24, 10.48, 31.6], [-11.41, 5.5, 29.6], [-9.41, 6.34, 29.38], [-11.37, 10.93, 28.83], [-4.89, 2.24, 40.49], [-0.53, 5.52, 40.81], [1.29, 6.46, 38.74], [0.26, 1.48, 38.34], [-1.77, 6.14, 38.02], [1.4, 4.56, 36.13], [0.13, 7.02, 36.12], [-1.79, 6.15, 34.22], [0.25, 1.48, 33.88], [1.28, 6.45, 33.52], [-4.93, 2.28, 31.65], [-0.62, 5.63, 31.62], [1.35, 6.46, 29.67], [0.29, 1.52, 29.4], [-1.72, 6.15, 29.01], [-7.43, 8.99, 40.49], [-6.13, 6.49, 40.81], [-4.31, 7.42, 38.74], [-5.33, 2.44, 38.34], [-7.37, 7.1, 38.02], [-4.2, 5.53, 36.13], [-5.47, 7.98, 36.12], [-7.38, 7.11, 34.22], [-5.34, 2.45, 33.88], [-4.33, 7.43, 33.48], [-7.41, 9.0, 31.64], [-6.24, 6.48, 31.59], [-4.27, 7.38, 29.85], [-5.34, 2.38, 29.41], [-7.37, 7.07, 29.04], [-13.03, 9.95, 40.49], [-11.72, 7.45, 40.81], [-9.91, 8.39, 38.74], [-7.88, 9.19, 38.34], [-12.97, 8.07, 38.02], [-9.8, 6.49, 36.13], [-11.07, 8.95, 36.12], [-12.98, 8.08, 34.22], [-7.89, 9.2, 33.88], [-9.92, 8.4, 33.46], [-12.98, 9.95, 31.64], [-11.84, 7.44, 31.6], [-9.85, 8.38, 29.91], [-7.89, 9.17, 29.43], [-12.99, 8.13, 28.67], [-3.36, 5.13, 40.49], [-2.06, 2.63, 40.81], [-0.24, 3.57, 38.74], [1.79, 4.37, 38.34], [-3.3, 3.25, 38.02], [-0.13, 1.67, 36.13], [-1.4, 4.13, 36.12], [-3.31, 3.26, 34.22], [1.78, 4.38, 33.88], [-0.25, 3.58, 33.48], [-3.39, 5.1, 31.62], [-2.17, 2.65, 31.62], [-0.2, 3.52, 29.85], [1.73, 4.36, 29.56], [-3.28, 3.18, 28.94]], "largest_force_eV_per_A": 0.07}, "notes_on_the_results": {"warnings": ["SrN₆'s bare levels, and so the dipole, are those of its partly filled plane, and may be far from a real surface's. So may the line-up, where the crystals hardly bond.", "The joined cell has rearranged, moving an atom of N in SrN₆ by 3.5 Å, and another search could end elsewhere.", "The crystals have begun to react or mix, and the values include that. These atoms have lost at least half of their shortest bonds to their own crystal, and are bonded to the other: 4 N of SrN₆ (from N to Hf)."]}, "run_times": ["structure search with the learned potential PET-MAD and D3 (237 atoms): 860 s on 16 vCPUs (Intel Xeon).", "r²SCAN+rVV10 potentials and edges of a bulk crystal in our DFT code (14 atoms): 7 s on 16 vCPUs (AMD EPYC).", "HSE06 band edges of a bulk crystal in our DFT code (14 atoms): 13 s on 16 vCPUs (AMD EPYC).", "r²SCAN+rVV10 relaxation of a slab in our DFT code, 12 runs (90 to 237 atoms): 223 to 4,204 s each on 16 vCPUs (Intel Xeon).", "r²SCAN+rVV10 single point of a slab in our DFT code, 3 runs (237 atoms): 378 to 688 s each on 60 vCPUs (Intel Xeon).", "r²SCAN+rVV10 single point of a slab in our DFT code, 4 runs (90 to 147 atoms): 146 to 243 s each on 16 vCPUs (Intel Xeon)."]}